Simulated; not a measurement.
{"material": "Pnma YScO₃(001) on Pnma Sb₂S₃(100)", "family": "junctions of semiconductors and insulators", "design": {"substrate": "Sb2S3", "film": "YScO3", "fit": 1}, "method": "One abrupt interface between two stoichiometric slabs in vacuum, at 0 K, with the film strained to the substrate. Indices are on the axes of each space group's standard setting. Each crystal was relaxed beforehand in r²SCAN+rVV10 in VASP. The learned potential PET-MAD ranked its faces and endings, and with D3 chose the arrangement, and but for magnetic metals and some other magnets set the film's thinning and inner displacements and each slab's far face, which DFT holds as they are. r²SCAN+rVV10 in our DFT code (PAW, 480 eV, dipole correction) relaxed up to 6 Å on each side of the interface, and the same atoms of each slab alone, for up to three pairs of endings. The values are those of the pair with the highest work of separation less the cost of its two cuts, which is the potential's less what the bare slabs gain in DFT. Band edges are those of the unstrained bulk crystals in HSE06, plus any spin–orbit shift from r²SCAN in VASP, lined up by the atoms' potentials in each slab's middle, and followed to the interface along any field there.", "check_against_measurements": {"summary": "The valence offsets were compared with published measurements on 103 pairs, whatever face was measured, and the conduction offsets on 40, many of them derived from measured gaps. They were 0.91 and 0.93 eV off (root mean square). Half of the valence offsets were within 0.38 eV, but 19 missed by over 1 eV, and the worst by 3.9 eV. Sorted afterwards, those with a face that is said to be made neutral by a partly filled plane, or with a warning of a field, did no better than predicting no change, and those with a gap of over 6 eV were about 1.2 eV off. The work and the dipole are unchecked. About a fifth of the library was added after this comparison: most of its magnets, ordered alloys and semimetals, every crystal of over 24 atoms, and those with Pr, Nd or a noble gas.", "properties": {"valence offset": {"bar": "missed, with a mean error in a change of 0.92 eV, against a bar of 0.35 and 1.76 for predicting no change", "least_change_taken_as_resolved": "0.95 eV"}, "conduction offset": {"bar": "missed, with a mean error in a change of 0.70 eV, against a bar of 0.35 and 1.42 for predicting no change", "least_change_taken_as_resolved": "0.95 eV"}}}, "warnings": ["Nothing tests how far the two crystals would react in time, or whether this interface could be grown. Other faces, endings or oxygen contents can give very different values."], "substrate": {"formula": "Sb2S3", "space_group": "Pnma", "lattice_lengths_A": [11.443, 3.839, 11.22], "face": "(100)", "cells_in_the_ending": 1, "outer_planes_before_relaxing": "S, SbS at 0.8 Å, SbS at 1.9 Å, SbS at 2.8 Å", "on_the_relaxed_bare_face": "each element's outermost atom lies at a depth of 0.0 Å for S and 0.7 Å for Sb", "hse06_gap_eV": 1.78, "r2scan_rvv10_gap_without_spin_orbit_coupling_eV": 1.47, "spin_orbit_coupling_included": true, "bare_ionisation_energy_eV": 5.78, "bare_electron_affinity_eV": 4.0}, "film": {"formula": "YScO3", "space_group": "Pnma", "lattice_lengths_A": [5.715, 7.888, 5.417], "face": "(001)", "cells_in_the_ending": 1, "outer_planes_before_relaxing": "O₂, O at 0.3 Å, Y₂Sc₂ at 1.0 Å, O at 1.7 Å", "on_the_relaxed_bare_face": "each element's outermost atom lies at a depth of 0.0 Å for O, 0.5 Å for Y and 0.8 Å for Sc", "note": "The lattice lengths are the unstrained crystal's, and the bare levels the strained film's.", "hse06_gap_eV": 6.3, "r2scan_rvv10_gap_without_spin_orbit_coupling_eV": 5.03, "spin_orbit_coupling_included": true, "bare_ionisation_energy_eV": 6.72, "bare_electron_affinity_eV": 0.42}, "fit": "2 cells of YScO₃(001) on 2 of Sb₂S₃(100), with [010] along [010], in 86.1 Å² and 220 atoms; the film is strained by −1.8% and −2.7% in the plane and +1.8% along its normal", "values": {"valence_offset_eV": -1.44, "conduction_offset_eV": 3.08, "work_of_separation_J_per_m2": 0.48, "shortest_distance_across_A": 2.14, "interface_dipole_eV": -0.5, "alignment": "straddling (type I), with the lower conduction edge in Sb₂S₃ and the higher valence edge in Sb₂S₃"}, "standard_errors": {}, "definitions": {"valence_offset_eV": "The film's valence edge less the substrate's.", "conduction_offset_eV": "The film's conduction edge less the substrate's.", "work_of_separation_J_per_m2": "The energy to part the interface into two relaxed slabs, with the film still strained.", "shortest_distance_across_A": "The shortest distance between an atom of the substrate and one of the film.", "interface_dipole_eV": "How far joining raises the film's levels against the substrate's, from where a common vacuum level puts them."}, "search": ["the learned potential PET-MAD, with D3's dispersion, relaxed 32 placings, and has a work of separation of 0.56 J/m² for this one", "Sb₂S₃ ends, before relaxing and in one cell of its face, in S, SbS at 0.8 Å, SbS at 1.9 Å, SbS at 2.8 Å", "YScO₃ ends, before relaxing and in one cell of its face, in O₂, O at 0.3 Å, Y₂Sc₂ at 1.0 Å, O at 1.7 Å"], "other_endings": [], "bonding": "shortest distance across 2.14 Å (O–Sb, the film's atom first); contacts within 1.17 times their covalent radii and 0.7 Å of both atoms' shortest: O–Sb 1.2 per nm² at 2.14 Å, Sc–S 2.3 per nm² at 2.80 Å, Y–S 4.6 per nm² at 2.97–3.43 Å, Y–Sb 1.2 per nm² at 3.79 Å", "structure": {"cell_A": [[7.678, 0.0, 0.0], [0.0, 11.22, 0.0], [0.0, 0.0, 56.0]], "symbols": "S Sb S S Sb Sb S S Sb S S Sb S S Sb Sb S S Sb S S Sb S S Sb Sb S S Sb S S Sb S S Sb Sb S S Sb S S Sb S S Sb Sb S S Sb S S Sb S S Sb Sb S S Sb S S Sb S S Sb Sb S S Sb S S Sb S S Sb Sb S S Sb S O O O Y Sc Sc Y O O O O O O Y Sc Sc Y O O O O O O Y Sc Sc Y O O O O O O Y Sc Sc Y O O O O O O Y Sc Sc Y O O O O O O Y Sc Sc Y O O O O O O Y Sc Sc Y O O O O O O Y Sc Sc Y O O O O O O Y Sc Sc Y O O O O O O Y Sc Sc Y O O O O O O Y Sc Sc Y O O O O O O Y Sc Sc Y O O O O O O Y Sc Sc Y O O O O O O Y Sc Sc Y O O O", "substrate_atoms": 80, "positions_from_the_learned_potential_A": [[0.95, 2.08, 7.15], [2.87, 0.43, 7.84], [2.87, 4.95, 7.89], [0.96, 9.77, 8.96], [0.95, 3.83, 9.07], [2.87, 7.6, 9.82], [2.87, 1.31, 10.11], [0.95, 6.25, 10.86], [0.95, 10.8, 11.2], [2.87, 9.02, 11.87], [0.96, 3.47, 12.88], [2.88, 5.22, 13.53], [2.88, 0.68, 13.8], [0.96, 6.98, 14.65], [0.96, 1.95, 14.89], [2.88, 9.27, 15.55], [2.88, 4.24, 15.8], [0.96, 10.54, 16.64], [0.96, 6.0, 16.92], [2.88, 7.75, 17.57], [0.96, 2.14, 18.6], [2.88, 0.39, 19.25], [2.88, 4.93, 19.52], [0.96, 9.85, 20.37], [0.96, 3.66, 20.62], [2.88, 7.56, 21.27], [2.88, 1.37, 21.52], [0.96, 6.29, 22.37], [0.96, 10.83, 22.64], [2.88, 9.08, 23.29], [0.96, 3.43, 24.34], [2.82, 5.31, 24.99], [2.84, 0.65, 25.35], [0.96, 6.88, 26.1], [0.96, 2.05, 26.39], [2.89, 9.67, 26.81], [2.93, 4.15, 27.2], [0.96, 10.56, 28.18], [0.95, 6.13, 28.71], [2.93, 7.71, 28.95], [4.79, 2.08, 7.15], [6.71, 0.43, 7.84], [6.71, 4.95, 7.89], [4.79, 9.77, 8.96], [4.79, 3.83, 9.07], [6.71, 7.6, 9.82], [6.71, 1.31, 10.11], [4.79, 6.25, 10.86], [4.79, 10.8, 11.2], [6.71, 9.02, 11.87], [4.8, 3.47, 12.88], [6.72, 5.22, 13.53], [6.72, 0.68, 13.8], [4.8, 6.98, 14.65], [4.8, 1.95, 14.89], [6.72, 9.27, 15.55], [6.72, 4.24, 15.8], [4.8, 10.54, 16.64], [4.8, 6.0, 16.92], [6.72, 7.75, 17.57], [4.8, 2.14, 18.6], [6.72, 0.39, 19.25], [6.72, 4.93, 19.52], [4.8, 9.85, 20.37], [4.8, 3.66, 20.62], [6.72, 7.56, 21.27], [6.72, 1.37, 21.52], [4.8, 6.29, 22.37], [4.8, 10.83, 22.64], [6.72, 9.08, 23.29], [4.79, 3.43, 24.27], [6.77, 5.32, 24.99], [6.77, 0.65, 25.36], [4.8, 6.93, 26.05], [4.8, 2.27, 26.39], [6.7, 9.67, 26.82], [6.66, 4.14, 27.2], [4.8, 10.52, 28.19], [4.79, 5.88, 28.27], [6.65, 7.72, 28.95], [2.81, 3.34, 48.85], [6.79, 3.34, 48.85], [4.8, 0.92, 48.85], [0.96, 4.27, 48.07], [6.63, 1.5, 48.05], [2.96, 1.49, 48.05], [4.8, 4.39, 48.37], [0.96, 6.51, 48.05], [3.34, 5.24, 46.9], [6.25, 5.24, 46.9], [3.21, 2.2, 46.21], [6.38, 2.2, 46.21], [0.96, 3.72, 46.0], [4.8, 6.49, 45.35], [6.69, 4.04, 45.29], [2.9, 4.04, 45.29], [0.96, 1.58, 45.13], [4.8, 4.33, 44.55], [2.34, 5.72, 44.18], [7.25, 5.72, 44.18], [2.38, 2.93, 43.57], [7.22, 2.93, 43.57], [4.79, 1.52, 43.23], [0.96, 4.34, 42.59], [6.71, 1.2, 42.52], [2.88, 1.2, 42.52], [4.79, 3.67, 42.44], [0.95, 6.49, 41.8], [3.37, 5.08, 41.47], [6.21, 5.08, 41.47], [3.37, 2.27, 40.8], [6.21, 2.27, 40.81], [0.95, 3.69, 40.47], [4.79, 6.48, 39.83], [6.71, 4.01, 39.76], [2.87, 4.01, 39.76], [0.96, 1.53, 39.68], [4.79, 4.32, 39.04], [2.38, 5.74, 38.71], [7.22, 5.74, 38.71], [2.38, 2.93, 38.05], [7.22, 2.93, 38.05], [4.79, 1.52, 37.72], [0.96, 4.34, 37.08], [6.71, 1.2, 37.0], [2.88, 1.2, 37.0], [4.79, 3.67, 36.92], [0.95, 6.49, 36.28], [3.37, 5.08, 35.95], [6.21, 5.08, 35.95], [3.43, 2.31, 35.37], [6.15, 2.31, 35.37], [0.95, 3.65, 34.97], [4.8, 6.49, 34.34], [6.7, 3.96, 34.29], [2.88, 3.96, 34.28], [0.96, 1.52, 34.13], [4.79, 4.35, 33.57], [2.36, 5.7, 33.22], [7.22, 5.7, 33.22], [2.38, 2.85, 32.61], [7.21, 2.85, 32.62], [4.8, 1.67, 31.47], [0.96, 4.28, 31.69], [6.73, 1.0, 31.57], [2.86, 1.0, 31.58], [4.79, 3.83, 31.46], [0.95, 6.54, 30.84], [3.03, 4.8, 30.64], [6.56, 4.8, 30.64], [2.81, 8.95, 48.85], [6.79, 8.95, 48.85], [4.8, 6.53, 48.85], [0.96, 9.88, 48.07], [6.63, 7.11, 48.05], [2.96, 7.1, 48.05], [4.8, 10.0, 48.37], [0.96, 0.9, 48.05], [3.34, 10.85, 46.9], [6.25, 10.85, 46.9], [3.21, 7.81, 46.21], [6.38, 7.81, 46.21], [0.96, 9.33, 46.0], [4.8, 0.88, 45.35], [6.69, 9.65, 45.29], [2.9, 9.65, 45.29], [0.96, 7.19, 45.13], [4.8, 9.94, 44.55], [2.34, 0.11, 44.18], [7.25, 0.11, 44.18], [2.38, 8.54, 43.57], [7.22, 8.54, 43.57], [4.79, 7.13, 43.23], [0.96, 9.95, 42.59], [6.71, 6.81, 42.52], [2.88, 6.81, 42.52], [4.79, 9.28, 42.44], [0.95, 0.88, 41.8], [3.37, 10.69, 41.47], [6.21, 10.69, 41.47], [3.37, 7.88, 40.8], [6.21, 7.88, 40.81], [0.95, 9.3, 40.47], [4.79, 0.87, 39.83], [6.71, 9.62, 39.76], [2.87, 9.62, 39.76], [0.96, 7.14, 39.68], [4.79, 9.93, 39.04], [2.38, 0.13, 38.71], [7.22, 0.13, 38.71], [2.38, 8.54, 38.05], [7.22, 8.54, 38.05], [4.79, 7.13, 37.72], [0.96, 9.95, 37.08], [6.71, 6.81, 37.0], [2.88, 6.81, 37.0], [4.79, 9.28, 36.92], [0.95, 0.88, 36.28], [3.37, 10.69, 35.95], [6.21, 10.69, 35.95], [3.37, 7.88, 35.28], [6.22, 7.88, 35.28], [0.95, 9.33, 34.93], [4.79, 0.78, 34.44], [6.73, 9.59, 34.17], [2.86, 9.59, 34.16], [0.95, 7.17, 34.14], [4.79, 9.85, 33.47], [2.67, 0.28, 33.43], [6.92, 0.29, 33.43], [2.32, 8.43, 32.53], [7.26, 8.43, 32.53], [4.79, 7.06, 32.03], [0.96, 9.66, 30.99], [6.71, 6.66, 31.52], [2.88, 6.66, 31.52], [4.8, 9.33, 31.32], [0.96, 0.79, 31.1], [3.07, 10.42, 30.75], [6.52, 10.42, 30.75]], "relaxed_positions_A": [[0.95, 2.08, 7.15], [2.87, 0.43, 7.84], [2.87, 4.95, 7.89], [0.96, 9.77, 8.96], [0.95, 3.83, 9.07], [2.87, 7.6, 9.82], [2.87, 1.31, 10.11], [0.95, 6.25, 10.86], [0.95, 10.8, 11.2], [2.87, 9.02, 11.87], [0.96, 3.47, 12.88], [2.88, 5.22, 13.53], [2.88, 0.68, 13.8], [0.96, 6.98, 14.65], [0.96, 1.95, 14.89], [2.88, 9.27, 15.55], [2.88, 4.24, 15.8], [0.96, 10.54, 16.64], [0.96, 6.0, 16.92], [2.88, 7.75, 17.57], [0.96, 2.14, 18.6], [2.88, 0.39, 19.25], [2.88, 4.93, 19.52], [0.96, 9.85, 20.37], [0.96, 3.66, 20.62], [2.88, 7.56, 21.27], [2.88, 1.37, 21.52], [0.96, 6.29, 22.37], [0.96, 10.83, 22.64], [2.88, 9.08, 23.29], [0.96, 3.42, 24.32], [2.82, 5.3, 24.97], [2.83, 0.59, 25.33], [0.96, 6.84, 26.1], [0.96, 1.99, 26.33], [2.89, 9.58, 26.87], [2.94, 4.13, 27.17], [0.96, 10.55, 28.2], [0.96, 6.12, 28.76], [2.94, 7.73, 28.97], [4.79, 2.08, 7.15], [6.71, 0.43, 7.84], [6.71, 4.95, 7.89], [4.79, 9.77, 8.96], [4.79, 3.83, 9.07], [6.71, 7.6, 9.82], [6.71, 1.31, 10.11], [4.79, 6.25, 10.86], [4.79, 10.8, 11.2], [6.71, 9.02, 11.87], [4.8, 3.47, 12.88], [6.72, 5.22, 13.53], [6.72, 0.68, 13.8], [4.8, 6.98, 14.65], [4.8, 1.95, 14.89], [6.72, 9.27, 15.55], [6.72, 4.24, 15.8], [4.8, 10.54, 16.64], [4.8, 6.0, 16.92], [6.72, 7.75, 17.57], [4.8, 2.14, 18.6], [6.72, 0.39, 19.25], [6.72, 4.93, 19.52], [4.8, 9.85, 20.37], [4.8, 3.66, 20.62], [6.72, 7.56, 21.27], [6.72, 1.37, 21.52], [4.8, 6.29, 22.37], [4.8, 10.83, 22.64], [6.72, 9.08, 23.29], [4.79, 3.4, 24.24], [6.78, 5.31, 24.97], [6.76, 0.6, 25.33], [4.8, 6.92, 26.04], [4.8, 2.21, 26.34], [6.7, 9.58, 26.88], [6.65, 4.13, 27.16], [4.79, 10.52, 28.2], [4.79, 5.84, 28.26], [6.66, 7.74, 28.97], [2.81, 3.35, 48.88], [6.8, 3.35, 48.88], [4.8, 0.93, 48.88], [0.96, 4.29, 48.1], [6.63, 1.51, 48.08], [2.96, 1.51, 48.08], [4.8, 4.41, 48.4], [0.96, 6.53, 48.08], [3.35, 5.25, 46.93], [6.26, 5.26, 46.93], [3.21, 2.21, 46.24], [6.38, 2.22, 46.24], [0.96, 3.73, 46.03], [4.8, 6.5, 45.38], [6.69, 4.06, 45.32], [2.9, 4.06, 45.32], [0.96, 1.59, 45.17], [4.8, 4.34, 44.59], [2.34, 5.73, 44.22], [7.25, 5.74, 44.22], [2.38, 2.94, 43.6], [7.22, 2.95, 43.6], [4.8, 1.53, 43.26], [0.96, 4.35, 42.62], [6.72, 1.21, 42.55], [2.88, 1.21, 42.55], [4.79, 3.69, 42.47], [0.96, 6.5, 41.83], [3.37, 5.09, 41.5], [6.21, 5.09, 41.5], [3.37, 2.29, 40.84], [6.21, 2.29, 40.84], [0.96, 3.7, 40.51], [4.79, 6.49, 39.86], [6.72, 4.02, 39.79], [2.88, 4.02, 39.79], [0.96, 1.55, 39.71], [4.8, 4.33, 39.07], [2.38, 5.75, 38.74], [7.22, 5.75, 38.74], [2.38, 2.94, 38.08], [7.22, 2.95, 38.08], [4.8, 1.53, 37.75], [0.96, 4.35, 37.11], [6.72, 1.21, 37.03], [2.88, 1.21, 37.03], [4.79, 3.69, 36.95], [0.96, 6.5, 36.32], [3.37, 5.09, 35.99], [6.21, 5.09, 35.98], [3.43, 2.32, 35.39], [6.16, 2.32, 35.39], [0.96, 3.67, 34.99], [4.8, 6.5, 34.37], [6.7, 3.97, 34.32], [2.88, 3.97, 34.31], [0.96, 1.53, 34.16], [4.79, 4.37, 33.59], [2.36, 5.71, 33.25], [7.23, 5.72, 33.25], [2.39, 2.87, 32.63], [7.2, 2.87, 32.63], [4.79, 1.7, 31.44], [0.96, 4.3, 31.7], [6.73, 1.02, 31.59], [2.86, 1.02, 31.59], [4.8, 3.86, 31.49], [0.96, 6.58, 30.85], [3.02, 4.83, 30.65], [6.57, 4.83, 30.65], [2.81, 8.96, 48.88], [6.8, 8.96, 48.88], [4.8, 6.54, 48.88], [0.96, 9.9, 48.1], [6.63, 7.12, 48.08], [2.96, 7.12, 48.08], [4.8, 10.02, 48.4], [0.96, 0.92, 48.08], [3.35, 10.86, 46.93], [6.26, 10.87, 46.93], [3.21, 7.82, 46.24], [6.38, 7.83, 46.24], [0.96, 9.34, 46.03], [4.8, 0.89, 45.38], [6.69, 9.67, 45.32], [2.9, 9.67, 45.32], [0.96, 7.2, 45.17], [4.8, 9.95, 44.59], [2.34, 0.12, 44.22], [7.25, 0.13, 44.22], [2.38, 8.55, 43.6], [7.22, 8.56, 43.6], [4.8, 7.14, 43.26], [0.96, 9.96, 42.62], [6.72, 6.82, 42.55], [2.88, 6.82, 42.55], [4.79, 9.3, 42.47], [0.96, 0.89, 41.83], [3.37, 10.7, 41.5], [6.21, 10.7, 41.5], [3.37, 7.9, 40.84], [6.21, 7.9, 40.84], [0.96, 9.31, 40.51], [4.79, 0.88, 39.86], [6.72, 9.63, 39.79], [2.88, 9.63, 39.79], [0.96, 7.16, 39.71], [4.8, 9.94, 39.07], [2.38, 0.14, 38.74], [7.22, 0.14, 38.74], [2.38, 8.55, 38.08], [7.22, 8.56, 38.08], [4.8, 7.14, 37.75], [0.96, 9.96, 37.11], [6.72, 6.82, 37.03], [2.88, 6.82, 37.03], [4.79, 9.3, 36.95], [0.96, 0.89, 36.32], [3.37, 10.7, 35.99], [6.21, 10.7, 35.98], [3.36, 7.9, 35.31], [6.23, 7.9, 35.31], [0.96, 9.36, 34.96], [4.8, 0.78, 34.49], [6.73, 9.61, 34.2], [2.85, 9.61, 34.19], [0.96, 7.19, 34.19], [4.79, 9.87, 33.5], [2.67, 0.31, 33.46], [6.92, 0.31, 33.46], [2.32, 8.45, 32.56], [7.26, 8.45, 32.56], [4.79, 7.08, 32.04], [0.96, 9.7, 31.05], [6.72, 6.68, 31.57], [2.87, 6.68, 31.57], [4.8, 9.34, 31.36], [0.96, 0.83, 31.12], [3.07, 10.43, 30.79], [6.52, 10.43, 30.79]], "largest_force_eV_per_A": 0.033}, "notes_on_the_results": {"warnings": ["In the slab of YScO₃, the elements' potentials have shifted from the bulk's by amounts that differ by 0.31 eV, and their mean places its edges."]}, "run_times": ["structure search with the learned potential PET-MAD and D3 (220 atoms): 498 s on 16 vCPUs (Intel Xeon).", "r²SCAN+rVV10 potentials and edges of a bulk crystal in our DFT code, 2 runs (20 atoms): 6 to 13 s each on 16 vCPUs (AMD EPYC).", "HSE06 band edges of a bulk crystal in our DFT code (20 atoms): 18 s on 16 vCPUs (AMD EPYC).", "HSE06 band edges of a bulk crystal in our DFT code (20 atoms): 14 s on 60 vCPUs (AMD EPYC).", "r²SCAN+rVV10 relaxation of a slab in our DFT code, 3 runs (80 to 220 atoms): 42 to 626 s each on 16 vCPUs (AMD EPYC).", "r²SCAN+rVV10 single point of a slab in our DFT code, 3 runs (80 to 220 atoms): 31 to 434 s each on 16 vCPUs (AMD EPYC, Intel Xeon)."]}